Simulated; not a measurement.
{"formula": "LiCmTi2O6", "space_group": "Pmc2_1", "property": "magnetic ordering temperature, exchange couplings and magnons", "method": {"name": "r²SCAN fit to collinear orders' energies, with a classical Monte Carlo", "program": "The DFT code and UppASD 6.0.2", "known_error": "Our tests had too few crystals with such spins to give its error."}, "notes": ["These values belong to the calculated collinear order, which may well not be the real one, and another order would have others.", "The couplings are from the energies of collinear orders, with the relaxed crystal held. 15 runs were made, in cells of up to 40 atoms. The k-meshes have 18 to 36 points.", "The Curie–Weiss temperature is much rougher than an ordering temperature, and can have the wrong sign where couplings compete.", "With the same couplings, quantum spins S would have mean-field and Curie–Weiss temperatures (S + 1)/S times as large as these classical ones.", "The remaining notes are on the crystal's structure and ground state.", "Nearly all the compounds of Cm from which the hull is built are copies of like elements' compounds, so a missing competing phase is likelier than usual.", "The gap in r²SCAN is typically 20 to 30% too narrow, by our tests.", "With spin–orbit coupling a gap in r²SCAN is usually too narrow, so it needn't be nearer the real one than the gap without.", "r²SCAN can choose the wrong magnetic order, or give one to a crystal that really has none."], "caution": "Some of these results are doubtful; see the notes after them.", "structure": {"cell": {"a": 7.596, "b": 5.311, "c": 5.543}, "sites": [["Li", "2a", 0, 0.2088, 0], ["Cm", "2b", 0.5, 0.2335, 0.0735], ["Ti", "4c", 0.2337, 0.2642, 0.6], ["O", "2a", 0, 0.1515, 0.6302], ["O", "2b", 0.5, 0.3323, 0.6512], ["O", "4c", 0.2118, 0.4397, 0.9369], ["O", "4c", 0.3004, 0.0437, 0.353]], "relaxed_in": "r²SCAN", "starting_structure": "a guess, made by putting other elements into another crystal's structure, with its cell estimated from like compounds, by learned potentials and a fit to DFT's volumes"}, "values": {"neel_temperature_K": null}, "ground_state": {"method": "r²SCAN", "program": "dft", "energy_above_hull_meV_per_atom": 7, "magnetic_order": "antiferromagnetic"}, "notes_on_the_results": {"notes": ["Because of the f moments of Cm, none of the figures below is given as a value.", "They are fitted to E = −Σ J e·e over pairs of unit vectors, so a positive J favours parallel spins. There are 5 couplings, out to 7.6 Å, which take in those of longer bonds. The fit misses the energies by 0.00 meV per spin, where those energies span 11 meV per spin. The spins are Cm 7.0 μB, by the orders' net moments. Spin–orbit coupling is left out, and the functional describes the f moments of Cm badly, so what follows may be far from the truth.", "The chief couplings in meV, each with the first atom's number of such neighbours and how their spins lie: Cm–Cm −3.60 (2 at 3.72 Å, opposed), −1.79 (2 at 3.96 Å, opposed), −0.06 (2 at 5.31 Å, parallel), +0.08 (2 at 5.54 Å, parallel), +0.01 (2 at 7.60 Å, parallel).", "All of one atom's couplings add up to: Cm +10.8 meV. In such a sum each counts as positive where it favours this order. In the model, parallel spins lie 11 meV per spin above this order, with the structure held.", "In the model this order is stable against every small turn, so no spiral, canting or other order lies lower.", "In a classical Monte Carlo (UppASD) it orders at 17 K, against 42 K in mean field. In one direction its order has next to no stiffness, since its layers or chains are hardly coupled or since couplings cancel, and a lone layer or chain of such spins never quite orders. So the Monte Carlo's figure is only an estimate: the temperature at which the order spreads across the finite sample that was simulated, or across one of its layers. Whether and where the real crystal orders would depend on its anisotropy and on quantum fluctuations, which are left out. The Curie–Weiss temperature is −42 K for these classical spins.", "Magnons, by UppASD's linear spin-wave theory without anisotropy: their band is 3.2 meV wide, and long waves travel at 1.3 km/s in the fastest direction and 0.11 in the slowest."]}, "run_times": {"this_property": ["r²SCAN single point, 4 runs (spin-polarised): from 83 s (20 atoms, 36 k-points) to 5.3 min (40 atoms, 18 k-points) on 4 vCPUs (Intel Xeon), summing to 12 min.", "r²SCAN single point, 11 runs (40 atoms, spin-polarised): from 36 s (24 k-points) to 2.0 min (3×3×3 k-mesh) on 16 vCPUs (Intel Xeon), summing to 13 min.", "UppASD, classical Heisenberg Monte Carlo temperature scan with the model's ground state and spin waves (2 spins and 10 couplings per cell, supercells of some thousands of spins): 39 s on 16 vCPUs (AMD EPYC).", "Together these used 4.4 vCPU-hours."]}}